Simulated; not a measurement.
{"formula": "Fr3KH4", "space_group": "Cmmm", "property": "band gap", "method": {"name": "HSE06, without phonons or spin–orbit coupling, but for the values that name the coupling", "program": "dft", "known_error": "In our tests on 150 semiconductors to which it gave 1 to 4 eV, HSE06 missed the measured gap by 0.3 eV on average, and was up to about 1 eV too narrow in ionic ones."}, "notes": ["The change that spin–orbit coupling makes to the gap is from HSE06 made self-consistent with it.", "In our tests on 16 gaps under 4 eV, HSE06 with the coupling was 0.2 eV narrower than measured on average, and it can be 1 eV narrower in an ionic crystal.", "Coordinates of k are in the reciprocal axes of the conventional cell.", "The remaining notes are on the crystal's structure and ground state.", "Nearly all the compounds of Fr from which the hull is built are copies of like elements' compounds, so a missing competing phase is likelier than usual."], "values": {"band_gap_eV": 2.6, "gap_type": "direct", "valence_top_at": "Γ", "conduction_bottom_at": "Γ", "least_direct_gap_eV": 2.6, "band_gap_with_spin_orbit_eV": 2.52, "least_direct_gap_with_spin_orbit_eV": 2.52}, "structure": {"cell": {"a": 8.86, "b": 12.485, "c": 4.394}, "sites": [["Fr", "2a", 0, 0, 0], ["Fr", "4f", 0.25, 0.25, 0.5], ["K", "2b", 0.5, 0, 0], ["H", "4h", 0.2702, 0, 0.5], ["H", "4i", 0, 0.263, 0]], "relaxed_in": "r²SCAN+rVV10", "starting_structure": "a guess, made by putting other elements into another crystal's structure, with its cell estimated from like compounds, by learned potentials and a fit to DFT's volumes"}, "ground_state": {"method": "r²SCAN+rVV10", "program": "dft", "energy_above_hull_meV_per_atom": 25, "band_gap_eV": 1.98, "band_gap_with_spin_orbit_eV": 1.94, "magnetic_order": "none"}, "notes_on_the_results": {"notes": ["The valence bands are as high at the zone-boundary point k = (0, 1, 0.5), to within 0.01 eV."]}, "run_times": {"this_property": ["HSE06 single point with band energies (8 atoms, 54 k-points, bands at 2 k-points): 20 s on 16 vCPUs (Intel Xeon).", "HSE06 single point (8 atoms, 16 k-points): 13 s on 16 vCPUs (Intel Xeon).", "HSE06+SOC single point (8 atoms, 16 k-points): 4.0 min on 16 vCPUs (Intel Xeon).", "Together these used 73 vCPU-minutes."]}}